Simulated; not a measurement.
{"step": "Nb(CH3)3Cl2* → Nb(CH3)2Cl2* + CH3*", "face": "NbSi₂(10-12)", "method": "r²SCAN+rVV10 single points in two plane-wave PAW programs, our DFT code and VASP 6.6.1 (at 600 eV, mostly on its GW or hard potentials, with real-space projectors and from a rough start in RPBE), on a saddle and the minima on its two sides, as rev-vdW-DF2 made them from a learned potential's path. They share the slab of 87 atoms, the k-mesh and the smearing. Both values are without spin, so that they can be compared. rev-vdW-DF2 found no moment at the saddle, though r²SCAN may have a lower, magnetic state. The minima needn't be the lowest states of the reactants and products, and a star marks what is adsorbed. This tests the programs, and says nothing of the functional's own error.", "bonded": {"before": "Nb to 3 Nb and 3 Si; C to 1 Si; C to 1 Nb; Cl to 1 Nb (×2)", "top": "Nb to 3 Nb and 3 Si; C to 1 Si; C to 1 Nb; Cl to 1 Nb (×2)", "after": "Nb to 3 Nb and 3 Si; C to 1 Si; C to 1 Nb and 1 Si; H to 1 Nb; Cl to 1 Nb (×2)"}, "top_above_the_minimum_before_it_eV": {"our DFT code": 0.105, "VASP": 0.109, "difference": "0.004 eV, 3.7% of their mean size"}, "top_above_the_minimum_after_it_eV": {"our DFT code": 1.173, "VASP": 1.178, "difference": "0.005 eV, 0.4% of their mean size"}, "run_times": ["r²SCAN+rVV10 single point on a slab in our DFT code, with a search for lower electronic states, 3 runs (102 atoms): 133 to 384 s each on 16 vCPUs (AMD EPYC, Intel Xeon)."]}